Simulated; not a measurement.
{"title": "Electromigration barriers: the Al interstitial in PdAl", "crystal": {"formula": "PdAl", "structure": "B20", "space group": "P2_13 (198)", "r²SCAN conventional cell's edges in Å, and its angles": [4.866, 4.866, 4.866, 90.0, 90.0, 90.0]}, "method": "Plane-wave PAW DFT in our DFT code, in a periodic cell of 128 sites, at the perfect crystal's lattice at 0 K, with no spin–orbit coupling or zero-point energy. The learned potential PET-MAD proposed the starting structures, and gives none of the values. Structures and vibrations are r²SCAN's, without spin, with 0.25 eV of Gaussian smearing and k-points about 0.23 Å⁻¹ apart. Energies are single points on an interpolated mesh that is three times as fine, extrapolated from 0.15 eV of smearing to none, each with a search for lower electronic and magnetic states at 0.32 Å⁻¹. PBEsol and RPBE take those structures, scaled to their own volumes of the crystal. The smooth cutoff's middle is 390 eV in r²SCAN and 360 eV in the others. Each energy is corrected to zero pressure, by r²SCAN's stress and bulk modulus. The vibrations of form 2 were run separately, and aren't among its listed runs.", "lab_check": "This method missed its lab check. The main method differed from the measured values of 12 energies of vacancies' formation and migration by 12% on average; 5 elements' activation energies of self-diffusion by 3% on average; 5 elements' diffusion coefficients at high temperatures by a factor of 6.9 on average (all too low); 7 tracers' activation energies in compounds by 27% on average (5 too high); and 4 tracers' diffusion coefficients in compounds by a factor of 110 on average (all too low). Those are in Al, Co, Cu, Mo, MoSi2, Ni2Si, Ni3Al, NiAl, TiAl and W, and we found no firm value for Ru, Rh or Ir. Only the compounds' tracers were outside our limits. Compounds were taken as exactly stoichiometric, though a slight excess of one element can move their energies by more than these misses.", "our_tests": "In r²SCAN, in five or six crystals of high symmetry, cells of over twice the size moved 24 single defects' formation energies by 2% on average (0.13 eV at most), and 10 vacancies' barriers by 2% (0.08 eV). One of those cells' 9 searches for an interstitial missed its lowest form, by 0.2 eV. Denser k-points moved such energies by under 1% on average, and prefactors by up to threefold. A second search, on another potential, repeated 20 of 20 defects' barriers, and VASP's single points differed on 13 by under 1% on average (0.04 eV at most). A search can still miss a lower form or route. ", "about": "As this defect travels it carries 1 Al atom with it. A migration barrier is the highest saddle of the lowest route found on which the defect advances without end, over the lowest form that has the same atoms, which needn't lie on that route. How much it carries depends on its number too, so the activation energy adds its formation energy, with atoms taken from or given to the bulk. That is an effective energy at 300 °C, with the chemical potentials that the bulk's single defects set at the exact composition. Rates are from classical harmonic transition-state theory, with the forms in equilibrium with each other, and are poor for barriers under about 0.15 eV. All methods use r²SCAN's vibrations of all the free atoms, in which any mode under 1.0 THz counts as that, but for a saddle's unstable one. Diffusion is that of a walk on the listed hops. A hop with no prefactor of its own takes that of r²SCAN's limiting one, and a form with no vibrations of its own takes the entropy of r²SCAN's lowest. The walk's count of parallel paths can be threefold off. The temperatures stand for a working chip, an accelerated test and the hottest step in making its wiring, at zero pressure. The current's force isn't calculated here. Lengths are in Å, volumes in Å³, charges in e and moments in μB. Bader charges are rough, and are left out where the program found their basins unstable. In r²SCAN the Al interstitial rests at 0 K as Al on Pd's site and Pd interstitial, which is 0.00 eV lower, and its barrier counts from there.", "search": {"about": "The potential tried the extra atom's hops, alone and in exchange with a neighbour. The defect could have at most two further misplaced atoms or empty sites, within about 5 Å. It sought no saddle over 7 eV. r²SCAN screened the likely hops by single points, and refined the lowest routes by climbing-image elastic bands.", "on the potential": {"forms": 4, "elastic bands": 168}, "in r²SCAN": {"single points": 7, "relaxations": 3, "elastic bands": 1}}, "effective formation energy of its lowest form, eV": {"r²SCAN": 3.74, "PBEsol": 3.84, "RPBE": 3.41, "spread": "0.43 eV, or 12% of their mean size"}, "binding energy of form 1 against its parts far apart (Al on Pd's site and Pd interstitial), in eV, positive if bound": {"r²SCAN": 1.24, "PBEsol": 1.24, "RPBE": 1.13}, "supercell": [[9.731, 9.731, 0.0], [9.731, 0.0, 9.731], [9.731, -9.731, 0.0]], "perfect crystal, in r²SCAN": {"Al": {"mean Bader charge": 1.9, "mean Bader volume": 6.3}, "Pd": {"mean Bader charge": -1.9, "mean Bader volume": 22.5}}, "forms, with energies over each method's lowest": [{"form": 1, "energy, eV": {"r²SCAN": 0.0, "PBEsol": 0.0, "RPBE": 0.0}, "in r²SCAN": {"parts": [{"part": "Al on Pd's site", "neighbours": {"Pd": "1 at 2.29, 3 at 2.79, 3 at 3.03", "Al": "1 at 2.53, 3 at 2.68"}}, {"part": "Pd interstitial", "neighbours": {"Al": "3 at 2.27, 1 at 2.29", "Pd": "3 at 2.69"}}], "the parts' distances from each other, from an antisite's lattice site": [2.1], "structure": {"elements, in order": "Al65Pd64", "positions": [[13.8295, -5.6324, 4.0985], [3.6763, 0.4932, 1.7865], [11.5176, -6.0544, 0.493], [19.955, 1.7868, 3.6763], [8.9503, -0.7408, 4.1051], [8.037, -4.1163, 1.6749], [6.573, -1.7091, 0.7482], [15.367, 6.5061, 3.1986], [8.9725, 4.128, 4.0868], [8.092, 0.7701, 1.6907], [6.6046, 3.2254, 0.7399], [5.6767, 1.7331, 3.2199], [18.7012, -5.6093, 8.971], [8.0611, 0.7547, 6.5376], [16.2722, -6.5371, 5.6184], [25.1124, 1.6819, 8.0646], [18.702, -0.7607, 4.1215], [8.0646, 5.6504, 1.6818], [16.2685, -1.6698, 0.7546], [15.3494, -3.1897, 3.1938], [13.8179, -0.7585, 4.1279], [12.951, -4.0541, 1.733], [11.4217, -1.6389, 0.7701], [10.471, -3.1262, 3.2254], [13.8526, -0.7599, 8.9702], [12.9248, -4.1125, 6.5413], [11.4128, -1.6663, 5.6505], [20.2166, 6.5376, 8.0612], [13.8299, 4.0989, 4.0988], [12.9089, 0.7562, 1.6828], [11.4138, 3.1778, 0.7562], [10.4871, 1.6829, 3.1779], [13.8971, 4.1174, 8.9142], [12.9039, 0.7464, 6.5717], [11.3871, 3.1966, 5.5501], [10.5187, 1.7314, 7.9123], [13.8483, 8.9144, 4.1661], [12.9275, 5.5502, 1.6561], [11.4621, 7.9121, 0.7877], [10.4774, 6.5717, 3.1729], [23.567, -0.7806, 8.99], [12.9297, 5.6362, 6.5059], [21.1369, -1.6939, 5.6145], [20.2102, -3.1579, 8.0217], [18.7066, -0.7553, 8.9756], [17.7755, -4.1056, 6.5295], [16.2605, -1.6864, 5.6253], [15.3563, -3.2014, 8.0445], [18.6452, 4.1662, 4.1174], [17.6432, 0.7876, 1.7312], [16.3026, 3.173, 0.7463], [15.2812, 1.6562, 3.1965], [18.721, 4.105, 8.9502], [17.7527, 0.7483, 6.573], [16.2369, 3.1987, 5.6361], [15.3455, 1.675, 8.037], [18.6117, 8.8809, 8.8808], [17.7838, 5.6174, 6.537], [16.268, 8.0529, 5.6173], [15.3483, 6.5371, 8.0528], [23.5899, 4.0869, 8.9724], [22.6872, 0.7401, 6.6046], [21.1949, 3.22, 5.6767], [20.232, 1.6907, 8.092], [10.3399, -9.1221, 0.6089], [11.3982, -5.4618, 3.2271], [12.9579, -8.0636, 4.2689], [13.9999, -6.5039, 1.6673], [5.6024, -4.1769, 0.7014], [6.5526, -0.71, 3.1324], [8.001, -3.1405, 4.1409], [8.9904, -1.6862, 1.7251], [5.7375, 0.7222, 0.6469], [16.3254, -5.5616, 3.1544], [8.0348, 1.726, 4.1481], [9.0225, 3.1652, 1.7065], [15.3377, -9.019, 5.5993], [16.3226, -5.5978, 8.0171], [17.8451, -8.0572, 9.0421], [18.7245, -6.5554, 6.5513], [15.3302, -4.1241, 0.7118], [16.2822, -0.7374, 3.1755], [17.7481, -3.1393, 4.1331], [18.773, -1.6168, 1.6736], [10.3778, -3.9933, 0.7222], [11.4376, -0.7083, 3.1653], [12.8854, -3.1365, 4.1694], [13.8791, -1.6961, 1.7259], [10.4428, -4.1316, 5.6068], [11.4046, -0.6889, 8.1143], [12.9066, -3.1797, 8.9935], [13.8641, -1.7138, 6.5916], [10.454, 0.7231, 0.7231], [11.4332, 4.1528, 3.1371], [12.868, 1.7022, 4.1528], [13.8837, 3.1371, 1.7022], [10.4533, 0.7095, 5.5653], [21.1575, -5.5337, 7.8805], [12.8481, 1.7132, 9.0409], [13.8607, 3.1423, 6.5646], [10.4404, 5.5651, 0.7224], [21.1751, -0.6901, 3.1168], [12.8732, 6.5648, 4.1297], [4.1971, -1.8503, 1.6955], [20.1634, -4.1285, 5.5539], [21.187, -0.7405, 8.0447], [22.5943, -3.1783, 9.0209], [23.6029, -1.7299, 6.5903], [15.3131, -4.1488, 5.5821], [16.3096, -0.7422, 8.0143], [17.7454, -3.1523, 8.9886], [18.7196, -1.7165, 6.5785], [15.2962, 0.7224, 0.7094], [16.2957, 4.1298, 3.1422], [17.6116, 1.6956, 4.1971], [9.0407, -6.6139, 1.7131], [15.2849, 0.7015, 5.6024], [16.3213, 4.1411, 8.001], [17.7756, 1.7251, 8.9903], [18.7518, 3.1324, 6.5526], [15.3128, 5.5819, 5.5818], [26.0106, -0.7163, 7.9999], [17.7309, 6.5487, 9.0146], [9.0147, -1.731, 6.5487], [20.184, 0.647, 5.7375], [21.1878, 4.1481, 8.0349], [22.6272, 1.7066, 9.0225], [13.9003, -6.5765, 6.5943], [11.6623, -7.7993, 1.9314]]}}}, {"form": 2, "energy, eV": {"r²SCAN": 0.0, "PBEsol": 0.0, "RPBE": 0.0}, "in r²SCAN": {"parts": [{"part": "Al interstitial", "neighbours": {"Al": "3 at 2.37", "Pd": "1 at 2.39, 3 at 2.48, 3 at 2.83"}}], "other atoms far off any site, with that distance": [["Al", 0.64], ["Al", 0.64], ["Al", 0.64]], "its vibrations' entropy over form 1's, with thermal expansion, in k": 1.2, "its share of these defects at 300 °C": 0.76}}], "hops, with energies likewise": [{"hop": 1, "from form": 2, "to form": 2, "moves": ["Al goes 1.75 Å, from off the sites to Al's site", "Al goes 1.35 Å, from Al's site to off the sites"], "saddle, eV": {"r²SCAN": 0.13, "PBEsol": 0.11, "RPBE": 0.11}, "r²SCAN Vineyard prefactor from form 1, THz": 5.5}], "directions": {"in any direction": {"the hops in one period of r²SCAN's route, each in some orientation and sense": [1, 1], "limiting hop": {"r²SCAN": 1, "PBEsol": 1, "RPBE": 1}, "migration barrier, eV": {"r²SCAN": 0.13, "PBEsol": 0.11, "RPBE": 0.11, "spread": "0.03 eV, or 25% of their mean size"}, "each method's limiting saddle over the plain Al interstitial, eV": {"r²SCAN": 0.13, "PBEsol": 0.11, "RPBE": 0.1}, "activation energy, with its formation, eV": {"r²SCAN": 3.88, "PBEsol": 3.95, "RPBE": 3.51, "spread": "0.44 eV, or 12% of their mean size"}, "r²SCAN migration volume": -1.6, "rates": {"r²SCAN unstable mode, i THz": 1.6, "r²SCAN Vineyard prefactor from form 1, in the fixed cell, THz": 5.5, "prefactor with thermal expansion, as used, THz": 2.8, "prefactor in a method with another limiting hop or lowest form, from r²SCAN's vibrations of those, with thermal expansion, as used, THz": {"PBEsol": 0.82}, "log10 of the passages over one such saddle each way, per second, over the number of defects in the lowest form": {"100 °C": {"r²SCAN": 10.6, "PBEsol": 10.4, "RPBE": 11.0, "spread": 0.6}, "300 °C": {"r²SCAN": 11.3, "PBEsol": 10.9, "RPBE": 11.5, "spread": 0.6}, "400 °C": {"r²SCAN": 11.4, "PBEsol": 11.1, "RPBE": 11.7, "spread": 0.6}}}, "log10 of the defect's own diffusion coefficient at 300 °C, in cm²/s": {"r²SCAN": -4.4, "PBEsol": -4.2, "RPBE": -4.1}, "limiting saddle, in r²SCAN": {"moving atoms": [{"element": "Al", "off the straight line": 0.12, "neighbours": {"Pd": "1 at 2.33, 1 at 2.46, 1 at 2.48, 1 at 2.59, 1 at 2.63", "Al": "1 at 2.35, 1 at 2.50, 1 at 2.60"}}, {"element": "Al", "off the straight line": 0.29, "neighbours": {"Pd": "2 at 2.33, 1 at 2.45, 1 at 2.57, 1 at 2.81", "Al": "1 at 2.35, 1 at 2.41, 1 at 2.44"}}], "structure": {"elements, in order": "Al65Pd64", "positions": [[13.841, -5.6249, 4.115], [3.1994, 0.7478, 1.6677], [11.5566, -6.5578, 0.8724], [20.2067, 1.6807, 3.1791], [8.9803, -0.736, 4.1249], [8.0811, -3.7921, 2.023], [6.5273, -1.6109, 0.7633], [15.327, 6.5622, 3.2405], [8.9717, 4.1122, 4.1099], [8.0505, 0.7955, 1.6677], [6.5665, 3.2002, 0.7563], [5.6257, 1.6642, 3.1871], [17.4622, -5.0816, 9.7495], [8.0461, 0.7442, 6.5289], [16.2604, -6.5655, 5.5559], [25.0235, 1.6019, 8.0325], [18.7014, -0.7624, 4.1101], [8.0646, 5.6263, 1.6886], [16.2793, -1.7221, 0.7757], [15.3586, -3.2015, 3.1947], [13.8519, -0.7761, 4.1103], [12.8993, -4.115, 1.6652], [11.4038, -1.6983, 0.7387], [10.5211, -3.1627, 3.1999], [13.8644, -0.7643, 8.9744], [12.9325, -4.1212, 6.543], [11.4232, -1.7036, 5.612], [20.2278, 6.526, 8.0653], [13.8447, 4.1103, 4.1178], [12.8957, 0.7185, 1.6761], [11.3828, 3.2007, 0.7432], [10.4979, 1.6808, 3.1668], [13.9233, 4.0832, 8.9792], [12.9655, 0.7281, 6.5287], [11.4363, 3.1771, 5.5885], [10.5954, 1.4663, 7.8916], [13.8305, 8.9792, 4.0994], [12.8937, 5.6287, 1.6888], [11.4103, 8.0665, 0.7582], [10.4789, 6.5491, 3.2019], [23.5429, -0.7989, 8.9653], [12.9658, 5.6462, 6.5012], [21.137, -1.6743, 5.6087], [20.2441, -3.2233, 8.0342], [18.7419, -0.6341, 8.9281], [17.798, -4.1381, 6.5695], [16.2894, -1.6877, 5.6286], [15.3599, -3.1788, 8.0481], [18.7059, 4.1119, 4.1267], [17.7881, 0.7291, 1.6781], [16.0046, 2.8888, 0.878], [15.3219, 1.6428, 3.2316], [18.7187, 4.1183, 8.9785], [17.7938, 0.7641, 6.5198], [16.2943, 3.1956, 5.6055], [15.3746, 1.6859, 8.0461], [18.7062, 8.9705, 8.9895], [17.8158, 5.6194, 6.5998], [16.2596, 8.0777, 5.6595], [15.3618, 6.5364, 8.0638], [23.5271, 4.1007, 8.9835], [22.6341, 0.7457, 6.5227], [21.1314, 3.1827, 5.6165], [20.2346, 1.6894, 8.0367], [9.6233, -6.1977, -0.8219], [11.4334, -5.5659, 3.1688], [12.8749, -8.0181, 4.1319], [13.9182, -6.5724, 1.7301], [5.5801, -4.1478, 0.7389], [6.594, -0.7226, 3.16], [8.0348, -3.0959, 4.2937], [9.0625, -1.5974, 1.7172], [5.5882, 0.7419, 0.7177], [16.3136, -5.5847, 3.147], [8.0243, 1.7048, 4.1327], [9.0173, 3.165, 1.7165], [15.3083, -9.0204, 5.5722], [16.174, -5.6625, 7.8929], [17.6836, -8.0042, 9.0158], [18.767, -6.6276, 6.5386], [15.3233, -4.1493, 0.7312], [16.311, -0.7397, 3.1572], [17.7522, -3.1612, 4.1557], [18.7515, -1.7062, 1.7126], [10.3193, -4.1967, 0.6745], [11.4548, -0.7268, 3.1555], [12.8984, -3.1665, 4.1447], [13.8625, -1.7468, 1.7208], [10.4595, -4.145, 5.5942], [11.492, -0.7989, 8.014], [12.9027, -3.166, 9.0252], [13.8901, -1.7303, 6.5697], [10.4733, 0.7416, 0.7108], [11.4301, 4.1562, 3.1647], [12.8825, 1.6855, 4.1436], [13.7703, 3.1332, 1.7617], [10.4845, 0.688, 5.5314], [21.3824, -5.6018, 7.9395], [12.9129, 1.6999, 8.9929], [13.9231, 3.1295, 6.5498], [10.4518, 5.5975, 0.7277], [21.1706, -0.7046, 3.137], [12.877, 6.5844, 4.1408], [4.1496, -1.7185, 1.714], [20.1871, -4.1646, 5.5983], [21.1772, -0.7238, 8.0046], [22.6115, -3.1761, 9.0153], [23.6083, -1.7104, 6.5768], [15.3225, -4.1503, 5.5813], [16.3063, -0.6837, 7.9995], [17.7667, -2.9082, 8.9796], [18.762, -1.7142, 6.5699], [15.2622, 0.596, 0.7358], [16.315, 4.1531, 3.1181], [17.7467, 1.7204, 4.1221], [8.972, -6.5718, 1.7007], [15.337, 0.7068, 5.5832], [16.3309, 4.1452, 8.0149], [17.7587, 1.7429, 8.9987], [18.7472, 3.1546, 6.575], [15.3375, 5.5817, 5.5926], [26.0445, -0.7311, 8.0307], [17.7612, 6.5788, 9.025], [9.0372, -1.6969, 6.6064], [20.1758, 0.7174, 5.5701], [21.1722, 4.1473, 8.0102], [22.609, 1.7004, 9.0189], [13.8469, -6.6094, 6.5528], [10.4485, -8.9607, 0.6704]]}}}}, "for reference, copper's vacancy, calculated alike": {"migration barrier, eV": {"r²SCAN": 0.81, "PBEsol": 0.82, "RPBE": 0.69}, "activation energy, with its formation, eV": {"r²SCAN": 1.96, "PBEsol": 2.07, "RPBE": 1.68}}, "run_times": ["r²SCAN relaxation of the crystal, and its stresses in each functional, in our DFT code (8 atoms): 43 s on 16 vCPUs (AMD EPYC).", "r²SCAN relaxation in our DFT code (128 atoms): 6 s on one H200.", "r²SCAN single point, with a search for lower electronic states, in our DFT code (128 atoms): 18 s on one H200.", "PBEsol single point, with a search for lower electronic states, in our DFT code (128 atoms): 12 s on one H200.", "RPBE single point, with a search for lower electronic states, in our DFT code (128 atoms): 12 s on one H200.", "r²SCAN vibrations in our DFT code, 2 runs (128 atoms): 12 to 14 s each on one H200.", "search for forms and paths on a learned potential (129 atoms): 1,821 s on 16 vCPUs (AMD EPYC).", "r²SCAN single points on proposed structures in our DFT code, 2 runs (129 atoms): 137 to 232 s each on 16 vCPUs (AMD EPYC, Intel Xeon).", "r²SCAN relaxation in our DFT code, 3 runs (129 atoms): 50 to 476 s each on 16 vCPUs (AMD EPYC, Intel Xeon).", "r²SCAN climbing-image elastic band in our DFT code (129 atoms): 401 s on 16 vCPUs (AMD EPYC).", "r²SCAN single point, with a search for lower electronic states, in our DFT code, 3 runs (129 atoms): 258 to 1,444 s each on 16 vCPUs (AMD EPYC, Intel Xeon).", "PBEsol single point, with a search for lower electronic states, in our DFT code, 3 runs (129 atoms): 506 to 1,325 s each on 16 vCPUs (Intel Xeon).", "RPBE single point, with a search for lower electronic states, in our DFT code, 3 runs (129 atoms): 143 to 669 s each on 16 vCPUs (AMD EPYC, Intel Xeon).", "r²SCAN vibrations, for some of the atoms, in our DFT code, 4 runs (129 atoms): 93 to 110 s each on one H100.", "r²SCAN vibrations, for some of the atoms, in our DFT code, 9 runs (129 atoms): 2,304 to 10,403 s each on 16 vCPUs (AMD EPYC, Intel Xeon, Intel Xeon 6975P-C)."]}